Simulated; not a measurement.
{"formula": "MoO3", "space_group": "P2_1/c", "property": "Bader charges", "method": {"name": "r²SCAN, with Bader's analysis of the density", "program": "our DFT code", "known_error": "In our tests on over 100 crystals, our DFT code's and VASP's mean charges of an element differed by 0.01 e in the median, and by about 0.3 e at most, in perchlorates, where our DFT code's match a calculation with all the electrons."}, "notes": ["Sites are numbered by element in the order of the structure's list, and are given only where an element's atoms differ by 0.05 e or more.", "A Bader charge is not an oxidation state: in a salt it's usually smaller, and in an alloy it also counts how the atoms share the space.", "Our own script averages the atoms' charges, and gives any maximum of the density on a bond between two like atoms of a non-metal or metalloid to those atoms.", "The remaining notes are on the crystal's structure and ground state.", "A crystal with this formula and space group has been made, but this one began from another, predicted structure, and needn't have the same arrangement of atoms.", "The gap in r²SCAN is typically 20 to 30% too narrow, by our tests."], "values": {"mean_charges_e": {"Mo": 2.87, "O": -0.96}, "charges_of_unlike_sites_e": {"O1": -0.93, "O2": -1.03, "O3": -0.92}, "mean_basin_volumes_Å3": {"Mo": 9.1, "O": 14.8}}, "structure": {"cell": {"a": 5.53, "b": 5.484, "c": 7.183, "beta": 91.26}, "sites": [["Mo", "4e", 0.2437, 0.1665, 0.2411], ["O", "4e", 0.0238, 0.505, 0.2846], ["O", "4e", 0.2537, 0.1884, 0.5033], ["O", "4e", 0.4597, 0.5574, 0.7151]], "relaxed_in": "r²SCAN", "starting_structure": "a guess, made by putting other elements into another crystal's structure, and relaxing or resizing it with learned potentials"}, "ground_state": {"method": "r²SCAN", "program": "our DFT code", "energy_above_hull_meV_per_atom": 0, "magnetic_order": "none"}, "run_times": {"this_property": ["Our DFT code, r²SCAN single point with Bader charges (16 atoms, 200 k-points): 11 s on 16 vCPUs (AMD EPYC)."]}}